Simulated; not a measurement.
{"formula": "Sr3Ga2S6", "space_group": "C2/c", "property": "orbital make-up of the electronic states", "method": {"name": "r²SCAN, with Löwdin's projections of the states", "program": "our DFT code", "known_error": "In our tests on 61 crystals, our DFT code and VASP agreed within 0.05 eV on a centre and 1 point on a share nine times in ten, but another choice of orbitals often changes a share by 10 to 60% of itself, and typically moves a centre by 0.1 eV, or by 0.3 for an early metal's d and 0.7 for a metal's p."}, "notes": ["Our DFT code projects the states on free atoms' orbitals, made orthogonal by Löwdin's method, and our own script averages over energy, so counts and shares are approximate.", "A shell's centre is the mean energy of the middle 80% of its filled states, over all its element's atoms, and its marks are the means around their 10% and 90% points. Its count includes its share of the bonds, so a formally empty shell has one too.", "Energies are from the valence-band top, and states are counted down to −17 eV. A shell may have gaps between its marks, so its centre is a mean and needn't be a level. Weight in a distant band can pull a mark far out, and the centre too.", "The shares of the highest filled and the lowest empty state are means over any states that are degenerate with them. Those within 0.3 eV can differ, since a flatter band nearby can outweigh that state.", "The rest of the states lies in shells that aren't named, such as most elements' outer s, or in no orbital, as between the atoms. Most metals' empty p shells aren't projected on, so their neighbours' counts and shares take in part of that weight.", "The empty d shell of Sr is projected on for the shares, and not for the counts.", "The d shell of Sr is wide enough to take in part of the neighbours' states, so its weight in the filled states can be too high.", "The remaining notes are on the crystal's structure and ground state.", "The gap in r²SCAN is typically 20 to 30% too narrow, by our tests."], "structure": {"cell": {"a": 8.843, "b": 13.969, "c": 8.815, "beta": 90.31}, "sites": [["Sr", "4e", 0, 0.032, 0.25], ["Sr", "8f", 0.0962, 0.3643, 0.0042], ["Ga", "8f", 0.1819, 0.1615, 0.569], ["S", "8f", 0.0665, 0.139, 0.9672], ["S", "8f", 0.1768, 0.4529, 0.3257], ["S", "8f", 0.2093, 0.3118, 0.6691]], "relaxed_in": "r²SCAN", "starting_structure": "a guess, made by putting other elements into another crystal's structure, and relaxing or resizing it with learned potentials"}, "values": {"filled_shells": {"Ga 4s": {"electrons_per_atom": 0.9, "centre_eV": -7.44, "lower_mark_eV": -12.9, "upper_mark_eV": -4.6}, "Ga 4p": {"electrons_per_atom": 1.8, "centre_eV": null, "lower_mark_eV": null, "upper_mark_eV": -1.8}, "S 3p": {"electrons_per_atom": 5.0, "centre_eV": -1.65, "lower_mark_eV": -4.1, "upper_mark_eV": -0.4}}, "shares_within_0.3_eV_of_the_valence_band_top_percent": {"S 3p": 93, "Sr 4d": 5, "Ga 4p": 1, "the rest": 2}, "shares_within_0.3_eV_of_the_conduction_band_bottom_percent": {"Sr 4d": 36, "Ga 4s": 29, "S 3p": 16, "Ga 4p": 4, "the rest": 15}, "shares_of_the_highest_filled_state_percent": {"S 3p": 96, "Sr 4d": 2, "the rest": 2}, "shares_of_the_lowest_empty_state_percent": {"Sr 4d": 36, "Ga 4s": 32, "S 3p": 16, "Ga 4p": 3, "the rest": 13}}, "ground_state": {"method": "r²SCAN", "program": "our DFT code", "energy_above_hull_meV_per_atom": 52, "magnetic_order": "none"}, "notes_on_the_results": {"notes": ["Part of Ga 4p lies far down, among the s bands, which pull its lower mark down to −12.2 eV, and can pull its centre too, which comes out at −6.05 eV, so neither is given as a value."]}, "run_times": {"this_property": ["Our DFT code, r²SCAN single point with density of states, 2 runs (22 atoms, 48 k-points, 448-point k-mesh for the density of states): 67 to 72 s each on 16 vCPUs (AMD EPYC).", "Of these, the runs added for the analysis of the shells (methods run: r²SCAN) used 19 vCPU-minutes.", "Of these, the runs added for the analysis of the band edges (methods run: r²SCAN) used 18 vCPU-minutes.", "A calculation may also rest on runs that weren't added for it."]}}